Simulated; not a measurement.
{"subject": "a clean grain boundary", "material": "IrAl (CsCl type)", "boundary": "Σ5 (001) twist boundary", "method": "Plane-wave PAW DFT in our DFT code, at 0 K, without vibrations or spin–orbit coupling. The cell is a periodic bicrystal of 220 atoms, with two equivalent boundaries about 17 Å apart. r²SCAN relaxed its atoms (to 0.01 eV/Å, from a shaken start in place of the program's test for saddles) and its third vector, with the other two held at r²SCAN's bulk lattice. The boundary's energy is the bicrystal's excess over the perfect crystal, on the same k-points in the plane. The work of separation is the energy to part one boundary into two faces in the same repeat, so it has no plastic work and no larger reconstruction. The faces are as the cut leaves them, and may keep part of the boundary. They may also be rough, or rebuild within that repeat as they relax. r²SCAN relaxed the faces on a coarser mesh, and their energy is on the bicrystal's. The values in PBEsol and RPBE are single points on r²SCAN's structures, scaled evenly to each method's own bulk volume. The bicrystal's mesh has 50 k-points, a Gaussian smearing of 0.15 eV is extrapolated to none, and the smooth cutoff's middle is 570 eV in r²SCAN, 450 eV in PBEsol and 450 eV in RPBE. The search for lower electronic states was on for these energies.", "search": "Potentials only proposed the structures. 2,429 trials, many with annealing, varied the grains' slide and the boundary's number of atoms, in repeats of up to 2 coincidence cells, at the crystal's own composition. Most ran on the learned potential NEP89, and the learned potential PET-MAD ranked the best. The first two searches, which were independent, did not end on the same energy. r²SCAN relaxed 6 candidates, and this is the lowest that ended soundly, or the simplest within 0.003 J/m² plus 0.7% of it. The cut is the weakest that the potential found in 465 trials. It tried flat and wavy cuts, and others from annealing which side each atom goes to, on a fitted count of broken bonds.", "lab_check": "Our energies of conducting compounds' boundaries have no lab check, as we found no usable measurement.", "our_tests": "These are of samples from all our crystals. Of 62 boundaries searched again, about three times as long and from other seeds, 4 fell by 3 to 5% in energy and no other by over 1%. In 30, grains 1.7 times as thick changed the energy by 1.3% on average (at most 6.5%), and the excess volume by 0.03 Å (10% of its mean). Relaxing 13 again, with no symmetry and the program's own tolerances and test for saddles, left 12 within 0.5%, while one grain of the other transformed. On six, VASP's r²SCAN was within 3% of our DFT code's in the work of separation, and in the energy within 4%, or 0.003 J/m² for a twin of 0.02.", "doubts": ["Its work of separation is an upper bound, as a larger repeat or a further search may find a weaker cut.", "Some of these results are doubtful; see the notes after them."], "geometry": {"disorientation_deg": 36.9, "lower_grain's_directions": {"x": "[310]", "y": "[-130]"}, "r²SCAN_lattice_constants_A": [2.994, 2.994, 2.994], "in_series": ["twist on (001), at 36.9° (the twist angle)"]}, "boundary_energy_J_m2": {"r²SCAN": 1.558, "PBEsol": 1.556, "RPBE": 1.317}, "work_of_separation_J_m2": {"r²SCAN": 3.47, "PBEsol": 3.66, "RPBE": 2.94}, "agreement": "The methods agree on the sign of the boundary's energy, and span 15% of r²SCAN's value. The methods agree on the sign of the work of separation, and span 21% of r²SCAN's value.", "r²SCAN_plain_faces": {"about": "r²SCAN relaxed the perfect crystal's slab, 14 Å thick or more and in its smallest repeat, at the flat cut on this plane that the potential found weakest. Where the grains' planes differ, it's the mean of their two slabs. They weren't rebuilt, and here lie well above the faces that the boundary's own cut leaves. The work to those faces is the work of that cleaving less the boundary's energy.", "work_of_cleaving_the_perfect_crystal_J_m2": 6.39, "work_of_separation_to_those_faces_J_m2": 4.83}, "r²SCAN_form": {"about": "A bond joins unlike atoms within 3.24 Å, so any between like atoms go uncounted. An atom is disturbed if its nearest shells, of twelve or more atoms, lie, as a root mean square, over a tenth of the shortest bond from their places in either grain. A hole's radius is the distance from its middle to the nearest nucleus. Counts are for one boundary.", "excess_volume_A3_per_A2": 0.62, "repeat_in_coincidence_cells": 2, "repeat's_area_A2": 89.6, "the_boundary's_plane_is": "no mirror or glide plane", "disturbed_atoms_per_nm2": 40.2, "net_bonds_missing_per_nm2": 17.9, "bonds_cut_in_separation_per_nm2": 33.5, "shortest_distances_A": {"bicrystal": {"Al–Al": 2.75, "Al–Ir": 2.4, "Ir–Ir": 2.94}, "bulk": {"Al–Al": 2.99, "Al–Ir": 2.59, "Ir–Ir": 2.99}}, "roomiest_hole's_radius_A": {"bicrystal": 2.1, "bulk": 1.67}}, "r²SCAN_sites": {"about": "The 7 most disturbed of the boundary's unlike sites, and then the bulk's.", "columns": ["element", "height_over_the_boundary_A", "in_each_repeat", "bonds", "shortest_bond_A", "mean_bond_A", "voronoi_volume_A3", "bader_charge_e"], "rows": [["Al", 0.0, 2, 8, 2.75, 2.77, 16.4, 2.04], ["Al", 0.32, 8, 6, 2.4, 2.6, 15.3, 2.18], ["Ir", 1.6, 2, 8, 2.6, 2.73, 15.9, -1.74], ["Ir", 1.86, 8, 7, 2.4, 2.55, 13.9, -2.6], ["Ir", 1.79, 8, 7, 2.55, 2.6, 15.1, -2.16], ["Al", 3.17, 8, 8, 2.52, 2.61, 13.9, 2.29], ["Ir", 1.73, 2, 8, 2.53, 2.57, 13.3, -2.66], ["Ir", "bulk", null, 8, 2.59, 2.59, 13.4, -2.33], ["Al", "bulk", null, 8, 2.59, 2.59, 13.4, 2.33]]}, "r²SCAN_other_forms": [{"repeat_in_coincidence_cells": 1, "boundary_energy_J_m2": 1.592, "excess_volume_A3_per_A2": 0.55}, {"repeat_in_coincidence_cells": 1, "boundary_energy_J_m2": 1.626, "excess_volume_A3_per_A2": 0.63}], "r²SCAN_structure": {"about": "The relaxed bicrystal, in Cartesian Å. One boundary lies at z = 17.07, and the other at about 1.", "cell": [[9.467, 0.0, 0.0], [0.0, 9.467, 0.0], [-4.708, 2.896, 34.163]], "atoms": ["Al 2.35 8.04 1.17", "Al 1.44 1.40 1.18", "Al 5.18 8.96 1.18", "Al 4.26 2.32 1.18", "Al 3.30 5.19 1.49", "Al 8.03 0.46 1.49", "Al 9.01 3.33 1.81", "Al 6.17 4.25 1.81", "Al 0.46 6.15 1.81", "Al 7.10 7.08 1.81", "Ir 3.31 0.47 3.09", "Ir 8.05 5.20 3.22", "Ir 9.01 8.06 3.26", "Ir 5.19 6.17 3.26", "Ir 7.09 2.35 3.28", "Ir 1.43 4.25 3.28", "Ir 4.24 3.37 3.35", "Ir 6.21 9.01 3.35", "Ir 0.42 1.41 3.35", "Ir 2.38 7.04 3.36", "Al 5.16 1.42 4.67", "Al 1.47 8.99 4.67", "Al 4.26 8.09 4.67", "Al 2.37 2.32 4.67", "Al 7.11 7.12 4.72", "Al 6.13 4.27 4.73", "Al 0.49 6.14 4.73", "Al -0.48 3.30 4.73", "Al 8.05 0.47 4.78", "Al 3.31 5.21 4.78", "Ir 3.31 9.94 6.25", "Ir 8.05 5.21 6.25", "Ir -0.46 8.04 6.29", "Ir 5.21 6.17 6.29", "Ir 7.09 2.37 6.29", "Ir 1.42 4.25 6.31", "Ir 4.25 3.31 6.32", "Ir 0.48 1.41 6.32", "Ir 2.37 7.10 6.32", "Ir 6.15 9.00 6.33", "Al 6.15 4.26 7.76", "Al 7.11 7.11 7.76", "Al -0.48 3.31 7.77", "Al 0.48 6.15 7.77", "Al 1.42 8.99 7.77", "Al 5.20 1.42 7.77", "Al 4.26 8.05 7.77", "Al 2.37 2.36 7.77", "Al 8.05 9.94 7.77", "Al 3.31 5.21 7.78", "Ir 3.31 9.94 9.26", "Ir 8.05 5.21 9.26", "Ir 5.21 6.15 9.27", "Ir 7.10 2.37 9.27", "Ir -0.47 8.05 9.27", "Ir 4.26 3.31 9.30", "Ir 2.37 7.10 9.30", "Ir 0.47 1.42 9.30", "Ir 1.42 4.26 9.30", "Ir 6.15 8.99 9.31", "Al 6.15 4.26 10.79", "Al 1.42 8.99 10.79", "Al 7.10 7.10 10.79", "Al 5.21 1.42 10.80", "Al -1.42 9.94 10.80", "Al 4.26 8.05 10.80", "Al 0.48 6.16 10.80", "Al -0.48 3.32 10.80", "Al 3.32 5.20 10.81", "Al 2.36 2.36 10.80", "Ir 3.32 9.93 12.24", "Ir 7.09 2.36 12.24", "Ir -0.48 8.05 12.24", "Ir 5.22 6.16 12.24", "Ir -1.42 5.22 12.26", "Ir 2.38 7.10 12.27", "Ir 4.25 3.30 12.28", "Ir 0.46 1.42 12.28", "Ir 1.42 4.26 12.32", "Ir 6.15 8.99 12.32", "Al 6.15 4.26 13.79", "Al 1.42 8.99 13.79", "Al 0.48 6.17 13.83", "Al -0.49 3.32 13.83", "Al 3.33 5.19 13.84", "Al 2.36 2.35 13.84", "Al -1.47 9.94 13.90", "Al 5.20 1.37 13.90", "Al 7.10 7.15 13.90", "Al 4.31 8.04 13.90", "Ir 7.09 2.42 15.21", "Ir -0.42 8.06 15.22", "Ir 3.26 9.92 15.22", "Ir 5.22 6.10 15.22", "Ir -1.43 5.22 15.29", "Ir 2.38 7.11 15.29", "Ir 4.28 3.30 15.30", "Ir 0.45 1.40 15.31", "Ir 1.42 4.26 15.35", "Ir 6.15 9.00 15.48", "Al 2.37 2.39 16.75", "Al -0.46 3.31 16.75", "Al 3.29 5.22 16.76", "Al 0.46 6.14 16.76", "Al 1.44 9.00 17.07", "Al 6.17 4.28 17.07", "Al 5.21 7.14 17.39", "Al 4.29 9.98 17.39", "Al -1.44 8.06 17.39", "Al -2.35 10.89 17.39", "Ir 1.43 4.29 18.68", "Ir 6.16 9.02 18.80", "Ir -0.44 9.98 18.84", "Ir 5.20 2.41 18.85", "Ir -2.34 6.17 18.86", "Ir 3.31 8.06 18.86", "Ir 0.50 7.18 18.93", "Ir 4.33 5.22 18.93", "Ir -1.46 3.36 18.94", "Ir 2.37 10.86 18.94", "Al 2.38 6.13 20.24", "Al -0.41 5.24 20.25", "Al 3.28 3.34 20.25", "Al 0.48 2.44 20.25", "Al -1.39 8.09 20.30", "Al -2.37 10.93 20.31", "Al 5.23 7.11 20.31", "Al 4.26 9.96 20.31", "Al 1.43 9.02 20.35", "Al 6.16 4.29 20.36", "Ir 6.17 9.02 21.84", "Ir 1.43 4.29 21.84", "Ir -0.47 9.98 21.88", "Ir 5.21 2.39 21.88", "Ir -2.34 6.18 21.88", "Ir 3.33 8.06 21.89", "Ir 0.49 7.12 21.90", "Ir 4.27 5.23 21.91", "Ir 2.37 10.92 21.91", "Ir -1.40 3.35 21.91", "Al -1.40 8.08 23.34", "Al 5.22 7.12 23.34", "Al -2.36 10.92 23.34", "Al 4.27 9.96 23.34", "Al 2.38 6.18 23.34", "Al 3.32 3.34 23.34", "Al -0.46 5.23 23.34", "Al 0.48 2.40 23.34", "Al 1.43 9.02 23.35", "Al 6.17 4.29 23.35", "Ir -3.30 9.02 24.85", "Ir 1.43 4.29 24.86", "Ir -0.46 9.97 24.87", "Ir 5.22 2.39 24.87", "Ir -2.35 6.18 24.87", "Ir 3.33 8.07 24.88", "Ir 0.49 7.13 24.88", "Ir 4.27 5.23 24.88", "Ir 2.38 10.92 24.88", "Ir -1.41 3.34 24.89", "Al -1.41 8.08 26.36", "Al 5.22 7.13 26.36", "Al 4.27 9.97 26.36", "Al -2.35 10.91 26.36", "Al 2.38 6.18 26.36", "Al 3.33 3.34 26.36", "Al 1.43 9.02 26.37", "Al 0.49 2.39 26.37", "Al -0.46 5.24 26.37", "Al -3.30 4.29 26.37", "Ir -3.30 9.02 27.84", "Ir 2.38 10.91 27.85", "Ir 4.27 5.23 27.85", "Ir 0.49 7.13 27.85", "Ir 1.43 4.29 27.85", "Ir -0.46 9.97 27.86", "Ir -2.35 6.18 27.86", "Ir 5.22 2.39 27.86", "Ir 3.33 8.08 27.87", "Ir -1.41 3.34 27.88", "Al -1.41 8.07 29.38", "Al 3.33 3.34 29.38", "Al 5.22 7.13 29.38", "Al 4.27 9.97 29.38", "Al 2.38 6.18 29.38", "Al 1.43 9.02 29.38", "Al 0.49 11.87 29.39", "Al -0.47 5.24 29.39", "Al -2.35 10.91 29.39", "Al -3.31 4.28 29.39", "Ir -3.30 9.01 30.82", "Ir 2.39 10.91 30.82", "Ir 0.49 7.14 30.82", "Ir 4.27 5.24 30.82", "Ir 1.43 4.30 30.84", "Ir -2.37 6.18 30.84", "Ir -0.45 9.97 30.85", "Ir -4.24 11.85 30.85", "Ir 3.33 8.07 30.89", "Ir -1.41 3.34 30.89", "Al -1.41 8.08 32.37", "Al 3.33 3.34 32.37", "Al 0.50 11.87 32.42", "Al -0.47 5.25 32.42", "Al -2.34 10.90 32.42", "Al -3.32 4.28 32.42", "Al 4.28 9.92 32.48", "Al 1.48 9.02 32.48", "Al -4.29 7.13 32.48", "Al 2.38 6.23 32.48", "Ir 2.39 10.97 33.79", "Ir -3.24 9.01 33.79", "Ir 0.43 7.14 33.80", "Ir 4.26 5.18 33.80", "Ir 1.44 4.30 33.87", "Ir -2.37 6.20 33.87", "Ir -0.45 9.96 33.88", "Ir -4.26 11.84 33.88", "Ir -1.40 3.34 33.93", "Ir 3.33 8.08 34.05"]}, "notes_on_the_results": {"doubts": ["Few or none of the search's random starts led straight to this form, so a lower one may well exist."]}, "run_times": ["search for the boundary's low forms, on the learned potential NEP89 (in LAMMPS) and the learned potential PET-MAD, 4 runs: 542 to 1,398 s each on 16 vCPUs (AMD EPYC, Intel Xeon).", "r²SCAN relaxation of the bulk, in our DFT code (2 atoms): 16 s on 16 vCPUs (AMD EPYC).", "r²SCAN relaxation of one form of the boundary, with single points of it and of the perfect crystal, in our DFT code (220 atoms): 683 s on 32 vCPUs (AMD EPYC).", "r²SCAN relaxation of one form of the boundary, with single points of it and of the perfect crystal, in our DFT code, 5 runs (100 to 110 atoms): 603 to 1,017 s each on 16 vCPUs (AMD EPYC, Intel Xeon).", "r²SCAN single points of the bicrystal and the perfect crystal, in our DFT code, 2 runs (110 to 220 atoms): 96 to 246 s each on one H100.", "search for the weakest cut, on the learned potential PET-MAD (220 atoms): 97 s on 16 vCPUs (Intel Xeon).", "r²SCAN relaxation and single point of the cleaved cell, in our DFT code, in which at least one calculation stopped for want of memory, 2 runs (220 atoms): 988 to 1,469 s each on 32 vCPUs (AMD EPYC).", "r²SCAN relaxation and single point of the cleaved cell, in our DFT code, 2 runs (220 atoms): 3,001 to 3,778 s each on 32 vCPUs (Intel Xeon).", "search for the weakest cut, by annealing on broken bonds and then on the learned potential PET-MAD (220 atoms): 393 s on 16 vCPUs (Intel Xeon).", "r²SCAN relaxation and single point of the cleaved cell, in our DFT code (220 atoms): 141 s on one H100.", "PBEsol relaxation of the bulk, in our DFT code (2 atoms): 14 s on 16 vCPUs (AMD EPYC).", "PBEsol single points of the bicrystal and the perfect crystal, in our DFT code (220 atoms): 88 s on one H100.", "PBEsol single point of the cleaved cell, in our DFT code (220 atoms): 56 s on one H100.", "RPBE relaxation of the bulk, in our DFT code (2 atoms): 12 s on 16 vCPUs (AMD EPYC).", "RPBE single points of the bicrystal and the perfect crystal, in our DFT code (220 atoms): 88 s on one H100.", "RPBE single point of the cleaved cell, in our DFT code (220 atoms): 67 s on one H100.", "r²SCAN single points of the bicrystal and the perfect crystal, in our DFT code (110 atoms): 1,665 s on 32 vCPUs (AMD EPYC).", "search for the perfect crystal's weakest flat cut, on the learned potential PET-MAD (10 atoms): 22 s on 8 vCPUs (AMD EPYC).", "r²SCAN relaxation and single point of the cleaved cell, in our DFT code (10 atoms): 475 s on 8 vCPUs (AMD EPYC)."]}